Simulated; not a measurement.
{"material": "P4/nmm LaOCl(001) on I4₁/amd ZrSiO₄(110)", "family": "junctions of semiconductors and insulators", "design": {"substrate": "ZrSiO4", "film": "LaOCl", "fit": 1}, "method": "One abrupt interface between two stoichiometric slabs in vacuum, at 0 K, with the film strained to the substrate. Indices are on the axes of each space group's standard setting. Each crystal was relaxed beforehand in r²SCAN+rVV10 in VASP. The learned potential PET-MAD ranked its faces and endings, and with D3 chose the arrangement, and but for magnetic metals and some other magnets set the film's thinning and inner displacements and each slab's far face, which DFT holds as they are. r²SCAN+rVV10 in our DFT code (PAW, 480 eV, dipole correction) relaxed up to 6 Å on each side of the interface, and the same atoms of each slab alone, for up to three pairs of endings. The values are those of the pair with the highest work of separation less the cost of its two cuts, which is the potential's less what the bare slabs gain in DFT. Band edges are those of the unstrained bulk crystals in HSE06, plus any spin–orbit shift from r²SCAN in VASP, lined up by the atoms' potentials in each slab's middle, and followed to the interface along any field there.", "check_against_measurements": {"summary": "The valence offsets were compared with published measurements on 103 pairs, whatever face was measured, and the conduction offsets on 40, many of them derived from measured gaps. They were 0.91 and 0.93 eV off (root mean square). Half of the valence offsets were within 0.38 eV, but 19 missed by over 1 eV, and the worst by 3.9 eV. Sorted afterwards, those with a face that is said to be made neutral by a partly filled plane, or with a warning of a field, did no better than predicting no change, and those with a gap of over 6 eV were about 1.2 eV off. The work and the dipole are unchecked. About a fifth of the library was added after this comparison: most of its magnets, ordered alloys and semimetals, every crystal of over 24 atoms, and those with Pr, Nd or a noble gas.", "properties": {"valence offset": {"bar": "missed, with a mean error in a change of 0.92 eV, against a bar of 0.35 and 1.76 for predicting no change", "least_change_taken_as_resolved": "0.95 eV"}, "conduction offset": {"bar": "missed, with a mean error in a change of 0.70 eV, against a bar of 0.35 and 1.42 for predicting no change", "least_change_taken_as_resolved": "0.95 eV"}}}, "warnings": ["Nothing tests how far the two crystals would react in time, or whether this interface could be grown. Other faces, endings or oxygen contents can give very different values."], "substrate": {"formula": "ZrSiO4", "space_group": "I4_1/amd", "lattice_lengths_A": [6.605, 6.605, 5.99], "face": "(110)", "cells_in_the_ending": 1, "outer_planes_before_relaxing": "O₂, ZrSi at 0.9 Å, O₂ at 1.7 Å, O₂ at 2.3 Å", "on_the_relaxed_bare_face": "each element's outermost atom lies at a depth of 0.0 Å for O, 0.8 Å for Si and 1.0 Å for Zr", "hse06_gap_eV": 6.49, "r2scan_rvv10_gap_without_spin_orbit_coupling_eV": 5.27, "spin_orbit_coupling_included": true, "bare_ionisation_energy_eV": 9.27, "bare_electron_affinity_eV": 2.78}, "film": {"formula": "LaOCl", "space_group": "P4/nmm", "lattice_lengths_A": [4.099, 4.099, 6.889], "face": "(001)", "cells_in_the_ending": 1, "outer_planes_before_relaxing": "Cl, La at 1.3 Å, O₂ at 2.5 Å", "on_the_relaxed_bare_face": "each element's outermost atom lies at a depth of 0.0 Å for Cl, 1.4 Å for La and 2.6 Å for O", "note": "The lattice lengths are the unstrained crystal's, and the bare levels the strained film's.", "hse06_gap_eV": 5.6, "r2scan_rvv10_gap_without_spin_orbit_coupling_eV": 4.47, "spin_orbit_coupling_included": true, "bare_ionisation_energy_eV": 8.03, "bare_electron_affinity_eV": 2.43}, "fit": "5 cells of LaOCl(001) on 3 of ZrSiO₄(110), with [110] along [001], in 83.9 Å² and 234 atoms; the film is strained by +3.3% and −3.3% in the plane and +0.4% along its normal", "values": {"valence_offset_eV": 0.78, "conduction_offset_eV": -0.11, "work_of_separation_J_per_m2": 0.29, "shortest_distance_across_A": 2.69, "interface_dipole_eV": -0.46, "alignment": "between types I and II, as the two conduction edges are nearly level"}, "standard_errors": {}, "definitions": {"valence_offset_eV": "The film's valence edge less the substrate's.", "conduction_offset_eV": "The film's conduction edge less the substrate's.", "work_of_separation_J_per_m2": "The energy to part the interface into two relaxed slabs, with the film still strained.", "shortest_distance_across_A": "The shortest distance between an atom of the substrate and one of the film.", "interface_dipole_eV": "How far joining raises the film's levels against the substrate's, from where a common vacuum level puts them."}, "search": ["the learned potential PET-MAD, with D3's dispersion, relaxed 32 placings, and has a work of separation of 0.42 J/m² for this one", "ZrSiO₄ ends, before relaxing and in one cell of its face, in O₂, ZrSi at 0.9 Å, O₂ at 1.7 Å, O₂ at 2.3 Å", "LaOCl ends, before relaxing and in one cell of its face, in Cl, La at 1.3 Å, O₂ at 2.5 Å"], "other_endings": [], "bonding": "shortest distance across 2.69 Å (Cl–Zr, the film's atom first); contacts within 1.17 times their covalent radii and 0.7 Å of both atoms' shortest: Cl–Zr 4.8 per nm² at 2.69–3.11 Å, La–O 2.4 per nm² at 2.72 Å", "structure": {"cell_A": [[3.233, 5.042, 0.0], [-13.412, 5.042, 0.0], [0.0, 0.0, 51.84]], "symbols": "O O Zr Si O O O O Zr Si O O O O Zr Si O O O O Zr Si O O O O Zr Si O O O O Zr Si O O O O Zr Si O O O O Zr Si O O O O Zr Si O O O O Zr Si O O O O Zr Si O O O O Zr Si O O O O Zr Si O O O O Zr Si O O O O Zr Si O O O O Zr Si O O O O Zr Si O O O O Zr Si O O O O Zr Si O O O O Zr Si O O O O Zr Si O O O O Zr Si O O O O Zr Si O O O O Zr Si O O Cl La O O La Cl Cl La O O La Cl Cl La O O La Cl Cl La O O La Cl Cl La O O La Cl Cl La O O La Cl Cl La O O La Cl Cl La O O La Cl Cl La O O La Cl Cl La O O La Cl Cl La O O La Cl Cl La O O La Cl Cl La O O La Cl Cl La O O La Cl Cl La O O La Cl", "substrate_atoms": 144, "positions_from_the_learned_potential_A": [[-3.67, 6.14, 6.53], [-8.81, 8.98, 6.51], [-10.64, 5.04, 7.56], [-9.02, 7.56, 7.31], [-4.83, 7.28, 8.26], [-7.68, 7.86, 8.27], [-6.54, 5.46, 8.96], [-9.19, 4.63, 8.97], [-6.25, 7.56, 9.79], [-0.0, 0.0, 9.81], [-8.0, 6.4, 10.67], [-7.72, 3.68, 10.67], [-7.27, 8.72, 11.27], [-5.23, 6.41, 11.27], [-9.02, 7.56, 12.13], [-10.64, 5.04, 12.13], [-11.94, 4.6, 13.0], [-3.79, 5.48, 13.0], [-4.94, 8.0, 13.61], [-7.55, 7.12, 13.61], [-13.41, 5.04, 14.47], [-6.25, 7.56, 14.47], [-9.63, 3.89, 15.33], [-6.1, 6.2, 15.33], [-3.33, 6.2, 15.94], [-9.17, 8.93, 15.94], [-5.09, 5.04, 16.8], [-9.02, 7.56, 16.8], [-4.78, 7.12, 17.67], [-7.72, 8.0, 17.67], [-6.56, 5.48, 18.28], [-9.17, 4.6, 18.28], [-6.25, 7.56, 19.14], [-13.41, 5.04, 19.14], [-7.99, 6.41, 20.0], [-7.71, 3.69, 20.04], [-7.23, 8.73, 20.62], [-5.22, 6.41, 20.66], [-9.01, 7.58, 21.46], [-10.6, 5.06, 21.47], [-11.94, 4.62, 22.3], [-3.82, 5.45, 22.43], [-4.89, 8.03, 23.04], [-7.54, 7.25, 23.0], [-7.79, 5.18, 23.76], [-6.26, 7.8, 23.93], [-9.43, 4.23, 24.65], [-6.28, 6.51, 24.92], [-9.22, 6.14, 6.53], [-0.95, 3.94, 6.51], [0.46, 5.04, 7.56], [-1.16, 2.52, 7.31], [-10.37, 7.28, 8.26], [0.18, 2.82, 8.27], [-12.09, 5.46, 8.96], [1.9, 4.63, 8.97], [1.62, 2.52, 9.79], [-2.32, 5.04, 9.81], [-0.14, 1.36, 10.67], [-10.04, 8.72, 10.67], [0.6, 3.68, 11.27], [-10.78, 6.41, 11.27], [-1.16, 2.52, 12.13], [0.46, 5.04, 12.13], [-0.85, 4.6, 13.0], [-9.33, 5.48, 13.0], [-10.49, 8.0, 13.61], [0.31, 2.08, 13.61], [-2.32, 5.04, 14.47], [1.62, 2.52, 14.47], [1.47, 3.89, 15.33], [-11.65, 6.2, 15.33], [-8.88, 6.2, 15.94], [-1.3, 3.89, 15.94], [-10.64, 5.04, 16.8], [-1.16, 2.52, 16.8], [-10.33, 7.12, 17.67], [0.15, 2.96, 17.67], [-12.11, 5.48, 18.28], [1.93, 4.6, 18.28], [1.62, 2.52, 19.14], [-2.32, 5.04, 19.14], [-0.14, 1.36, 20.01], [-10.04, 8.72, 20.01], [0.58, 3.67, 20.6], [-10.76, 6.41, 20.6], [-1.17, 2.5, 21.45], [0.42, 5.03, 21.47], [-0.92, 4.58, 22.29], [-9.26, 5.5, 22.3], [-10.45, 7.91, 22.94], [0.27, 2.18, 22.94], [3.23, 5.04, 23.71], [-11.8, 7.56, 23.85], [1.68, 3.95, 24.63], [-11.86, 6.12, 24.61], [-1.35, 1.09, 6.53], [-6.5, 3.94, 6.51], [-5.09, 5.04, 7.56], [-3.47, 7.56, 7.31], [-2.51, 2.24, 8.26], [-5.36, 2.82, 8.27], [-0.99, 5.46, 8.96], [-3.65, 4.63, 8.97], [-3.93, 2.52, 9.79], [-7.87, 5.04, 9.81], [-2.45, 6.4, 10.67], [-2.18, 3.68, 10.67], [-4.95, 3.68, 11.27], [-2.91, 1.36, 11.27], [-3.47, 7.56, 12.13], [-5.09, 5.04, 12.13], [-6.39, 4.6, 13.0], [1.76, 5.48, 13.0], [-2.63, 2.96, 13.61], [-5.24, 2.08, 13.61], [-7.86, 5.04, 14.47], [-3.93, 2.52, 14.47], [-4.08, 3.89, 15.33], [-0.55, 6.2, 15.33], [-1.01, 1.15, 15.94], [-6.85, 3.89, 15.94], [0.46, 5.04, 16.8], [-6.71, 2.52, 16.8], [-2.46, 2.08, 17.67], [-5.4, 2.96, 17.67], [-1.01, 5.48, 18.28], [-3.62, 4.6, 18.28], [-3.93, 2.52, 19.14], [-7.86, 5.04, 19.14], [-2.47, 6.39, 20.04], [-2.19, 3.67, 20.0], [-4.96, 3.67, 20.66], [-2.95, 1.36, 20.62], [-3.47, 7.56, 21.53], [-5.09, 5.04, 21.5], [-6.37, 4.63, 22.42], [1.75, 5.46, 22.31], [-2.64, 2.83, 23.0], [-5.29, 2.06, 23.04], [-2.39, 4.9, 23.76], [-3.92, 2.28, 23.92], [-3.89, 3.57, 24.91], [-0.74, 5.85, 24.63], [-10.17, 10.06, 45.33], [-7.81, 8.55, 43.9], [-9.8, 8.05, 42.69], [-11.42, 5.53, 42.69], [-10.17, 10.06, 41.48], [-7.82, 8.55, 40.13], [-10.17, 10.07, 38.32], [-7.81, 8.55, 36.98], [-9.8, 8.05, 35.77], [-11.42, 5.53, 35.77], [-10.17, 10.07, 34.55], [-7.82, 8.55, 33.21], [-10.17, 10.07, 31.41], [-7.79, 8.47, 30.08], [-9.75, 8.01, 28.98], [-11.41, 5.42, 28.95], [-10.17, 10.07, 27.77], [-8.74, 8.3, 25.86], [-4.71, 3.0, 45.33], [-2.35, 1.49, 43.9], [-1.1, 6.03, 42.69], [-2.72, 3.51, 42.69], [-4.71, 3.01, 41.48], [-2.35, 1.49, 40.13], [-4.71, 3.01, 38.32], [-2.35, 1.49, 36.98], [-1.11, 6.03, 35.77], [-2.73, 3.51, 35.77], [-4.71, 3.01, 34.55], [-2.35, 1.49, 33.21], [-4.71, 3.01, 31.41], [-2.37, 1.58, 30.08], [-1.05, 6.12, 28.71], [-2.68, 3.59, 28.7], [-4.61, 3.07, 27.43], [-1.44, 1.75, 25.87], [-0.74, 4.01, 45.33], [-11.79, 7.54, 43.9], [-0.36, 2.0, 42.69], [1.25, 4.52, 42.69], [-0.74, 4.01, 41.48], [-11.79, 7.54, 40.13], [-0.74, 4.01, 38.32], [-11.79, 7.55, 36.98], [-0.37, 2.0, 35.77], [1.25, 4.52, 35.77], [-0.74, 4.01, 34.55], [-11.79, 7.54, 33.21], [-0.74, 4.01, 31.41], [-11.79, 7.55, 30.06], [-0.41, 2.04, 28.98], [1.24, 4.62, 28.95], [-0.64, 4.06, 27.62], [-11.79, 7.54, 26.98], [-9.43, 6.03, 45.33], [-7.07, 4.52, 43.9], [-9.06, 4.01, 42.69], [-7.44, 6.53, 42.69], [-9.43, 6.03, 41.48], [-7.07, 4.52, 40.13], [-9.43, 6.03, 38.32], [-7.07, 4.52, 36.98], [-9.06, 4.01, 35.77], [-7.44, 6.54, 35.77], [-9.43, 6.03, 34.55], [-7.07, 4.52, 33.21], [-9.43, 6.03, 31.41], [-7.07, 4.45, 29.9], [-9.11, 3.93, 28.71], [-7.48, 6.46, 28.69], [-9.52, 6.0, 27.62], [-7.08, 4.2, 26.19], [-5.46, 7.04, 45.33], [-3.1, 5.53, 43.9], [-5.08, 5.02, 42.69], [-3.46, 7.54, 42.69], [-5.46, 7.04, 41.48], [-3.1, 5.53, 40.13], [-5.46, 7.04, 38.32], [-3.1, 5.53, 36.98], [-5.08, 5.02, 35.77], [-3.47, 7.54, 35.77], [-5.46, 7.04, 34.55], [-3.1, 5.53, 33.21], [-5.46, 7.04, 31.41], [-3.08, 5.6, 29.9], [-5.08, 5.03, 28.7], [-3.46, 7.55, 28.73], [-5.55, 6.99, 27.43], [-3.08, 5.86, 26.2]], "relaxed_positions_A": [[-3.67, 6.14, 6.53], [-8.81, 8.98, 6.51], [-10.64, 5.04, 7.56], [-9.02, 7.56, 7.31], [-4.83, 7.28, 8.26], [-7.68, 7.86, 8.27], [-6.54, 5.46, 8.96], [-9.19, 4.63, 8.97], [-6.25, 7.56, 9.79], [-0.0, 0.0, 9.81], [-8.0, 6.4, 10.67], [-7.72, 3.68, 10.67], [-7.27, 8.72, 11.27], [-5.23, 6.41, 11.27], [-9.02, 7.56, 12.13], [-10.64, 5.04, 12.13], [-11.94, 4.6, 13.0], [-3.79, 5.48, 13.0], [-4.94, 8.0, 13.61], [-7.55, 7.12, 13.61], [-13.41, 5.04, 14.47], [-6.25, 7.56, 14.47], [-9.63, 3.89, 15.33], [-6.1, 6.2, 15.33], [-3.33, 6.2, 15.94], [-9.17, 8.93, 15.94], [-5.09, 5.04, 16.8], [-9.02, 7.56, 16.8], [-4.78, 7.12, 17.67], [-7.72, 8.0, 17.67], [-6.56, 5.48, 18.28], [-9.17, 4.6, 18.28], [-6.25, 7.56, 19.14], [-13.41, 5.04, 19.14], [-7.99, 6.42, 19.99], [-7.71, 3.69, 20.02], [-7.22, 8.73, 20.61], [-5.22, 6.41, 20.65], [-9.0, 7.58, 21.46], [-10.6, 5.06, 21.47], [-11.93, 4.61, 22.29], [-3.81, 5.46, 22.4], [-4.89, 8.02, 23.03], [-7.53, 7.25, 22.99], [-7.79, 5.18, 23.77], [-6.26, 7.79, 23.92], [-9.44, 4.23, 24.62], [-6.28, 6.51, 24.91], [-9.22, 6.14, 6.53], [-0.95, 3.94, 6.51], [0.46, 5.04, 7.56], [-1.16, 2.52, 7.31], [-10.37, 7.28, 8.26], [0.18, 2.82, 8.27], [-12.09, 5.46, 8.96], [1.9, 4.63, 8.97], [1.62, 2.52, 9.79], [-2.32, 5.04, 9.81], [-0.14, 1.36, 10.67], [-10.04, 8.72, 10.67], [0.6, 3.68, 11.27], [-10.78, 6.41, 11.27], [-1.16, 2.52, 12.13], [0.46, 5.04, 12.13], [-0.85, 4.6, 13.0], [-9.33, 5.48, 13.0], [-10.49, 8.0, 13.61], [0.31, 2.08, 13.61], [-2.32, 5.04, 14.47], [1.62, 2.52, 14.47], [1.47, 3.89, 15.33], [-11.65, 6.2, 15.33], [-8.88, 6.2, 15.94], [-1.3, 3.89, 15.94], [-10.64, 5.04, 16.8], [-1.16, 2.52, 16.8], [-10.33, 7.12, 17.67], [0.15, 2.96, 17.67], [-12.11, 5.48, 18.28], [1.93, 4.6, 18.28], [1.62, 2.52, 19.14], [-2.32, 5.04, 19.14], [-0.15, 1.37, 19.99], [-10.03, 8.72, 19.99], [0.59, 3.68, 20.59], [-10.77, 6.41, 20.59], [-1.17, 2.5, 21.46], [0.42, 5.03, 21.46], [-0.93, 4.58, 22.28], [-9.25, 5.51, 22.28], [-10.45, 7.91, 22.92], [0.27, 2.18, 22.92], [3.23, 5.04, 23.71], [-11.8, 7.56, 23.84], [1.68, 3.96, 24.59], [-11.86, 6.11, 24.59], [-1.35, 1.09, 6.53], [-6.5, 3.94, 6.51], [-5.09, 5.04, 7.56], [-3.47, 7.56, 7.31], [-2.51, 2.24, 8.26], [-5.36, 2.82, 8.27], [-0.99, 5.46, 8.96], [-3.65, 4.63, 8.97], [-3.93, 2.52, 9.79], [-7.87, 5.04, 9.81], [-2.45, 6.4, 10.67], [-2.18, 3.68, 10.67], [-4.95, 3.68, 11.27], [-2.91, 1.36, 11.27], [-3.47, 7.56, 12.13], [-5.09, 5.04, 12.13], [-6.39, 4.6, 13.0], [1.76, 5.48, 13.0], [-2.63, 2.96, 13.61], [-5.24, 2.08, 13.61], [-7.86, 5.04, 14.47], [-3.93, 2.52, 14.47], [-4.08, 3.89, 15.33], [-0.55, 6.2, 15.33], [-1.01, 1.15, 15.94], [-6.85, 3.89, 15.94], [0.46, 5.04, 16.8], [-6.71, 2.52, 16.8], [-2.46, 2.08, 17.67], [-5.4, 2.96, 17.67], [-1.01, 5.48, 18.28], [-3.62, 4.6, 18.28], [-3.93, 2.52, 19.14], [-7.86, 5.04, 19.14], [-2.47, 6.4, 20.02], [-2.19, 3.66, 19.99], [-4.96, 3.67, 20.65], [-2.96, 1.36, 20.61], [-3.47, 7.56, 21.53], [-5.09, 5.04, 21.49], [-6.37, 4.63, 22.4], [1.75, 5.47, 22.29], [-2.65, 2.84, 22.98], [-5.29, 2.06, 23.03], [-2.39, 4.9, 23.77], [-3.92, 2.29, 23.92], [-3.89, 3.57, 24.91], [-0.74, 5.85, 24.61], [-10.17, 10.07, 45.31], [-7.81, 8.56, 43.89], [-9.8, 8.05, 42.68], [-11.41, 5.53, 42.68], [-10.17, 10.07, 41.47], [-7.81, 8.56, 40.11], [-10.17, 10.07, 38.31], [-7.81, 8.56, 36.97], [-9.8, 8.05, 35.75], [-11.42, 5.53, 35.75], [-10.17, 10.07, 34.54], [-7.81, 8.56, 33.2], [-10.17, 10.07, 31.39], [-7.79, 8.49, 30.11], [-9.75, 8.02, 28.99], [-11.41, 5.44, 28.96], [-10.17, 10.07, 27.79], [-8.76, 8.31, 25.83], [-4.71, 3.01, 45.31], [-2.35, 1.5, 43.89], [-1.1, 6.04, 42.68], [-2.72, 3.51, 42.68], [-4.71, 3.01, 41.47], [-2.35, 1.5, 40.11], [-4.71, 3.01, 38.31], [-2.35, 1.5, 36.97], [-1.11, 6.04, 35.75], [-2.72, 3.52, 35.75], [-4.71, 3.01, 34.54], [-2.35, 1.5, 33.2], [-4.71, 3.01, 31.39], [-2.37, 1.57, 30.11], [-1.06, 6.12, 28.73], [-2.69, 3.59, 28.72], [-4.63, 3.06, 27.48], [-1.41, 1.76, 25.83], [-0.74, 4.02, 45.31], [-11.79, 7.55, 43.89], [-0.36, 2.0, 42.68], [1.26, 4.52, 42.68], [-0.74, 4.02, 41.47], [-11.79, 7.55, 40.11], [-0.74, 4.02, 38.31], [-11.79, 7.55, 36.97], [-0.36, 2.0, 35.75], [1.25, 4.53, 35.75], [-0.74, 4.02, 34.54], [-11.79, 7.55, 33.2], [-0.74, 4.02, 31.39], [-11.79, 7.55, 30.1], [-0.41, 2.04, 28.99], [1.24, 4.62, 28.96], [-0.66, 4.05, 27.66], [-11.79, 7.55, 26.95], [-9.43, 6.04, 45.31], [-7.07, 4.52, 43.89], [-9.05, 4.02, 42.68], [-7.44, 6.54, 42.68], [-9.43, 6.04, 41.47], [-7.07, 4.53, 40.11], [-9.43, 6.04, 38.31], [-7.07, 4.53, 36.97], [-9.06, 4.02, 35.75], [-7.44, 6.54, 35.75], [-9.43, 6.04, 34.54], [-7.07, 4.53, 33.2], [-9.43, 6.04, 31.39], [-7.07, 4.47, 29.95], [-9.1, 3.94, 28.73], [-7.47, 6.48, 28.72], [-9.51, 6.02, 27.66], [-7.08, 4.21, 26.18], [-5.45, 7.04, 45.31], [-3.09, 5.53, 43.89], [-5.08, 5.03, 42.68], [-3.46, 7.55, 42.68], [-5.45, 7.05, 41.47], [-3.1, 5.53, 40.11], [-5.45, 7.05, 38.31], [-3.09, 5.53, 36.97], [-5.08, 5.03, 35.75], [-3.47, 7.55, 35.75], [-5.45, 7.05, 34.54], [-3.1, 5.53, 33.2], [-5.45, 7.05, 31.39], [-3.09, 5.6, 29.95], [-5.08, 5.03, 28.73], [-3.46, 7.55, 28.76], [-5.54, 7.0, 27.48], [-3.08, 5.86, 26.19]], "largest_force_eV_per_A": 0.037}, "run_times": ["structure search with the learned potential PET-MAD and D3 (234 atoms): 551 s on 16 vCPUs (Intel Xeon).", "r²SCAN+rVV10 potentials and edges of a bulk crystal in our DFT code, 2 runs (6 to 12 atoms): 5 to 6 s each on 16 vCPUs (AMD EPYC).", "HSE06 band edges of a bulk crystal in our DFT code, 2 runs (6 to 12 atoms): 8 to 9 s each on 16 vCPUs (AMD EPYC).", "r²SCAN+rVV10 relaxation of a slab in our DFT code, 3 runs (90 to 234 atoms): 161 to 1,324 s each on 16 vCPUs (Intel Xeon).", "r²SCAN+rVV10 single point of a slab in our DFT code, 3 runs (90 to 234 atoms): 79 to 317 s each on 16 vCPUs (Intel Xeon)."]}